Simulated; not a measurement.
{"series": "Thermal ALD on C54-TiSi₂(111) from Ti(N(CH3)2)3Cp", "what_changes": "the co-reactant", "about": "These values are gathered from the members' own records, and the series may have further members that aren't given here. A pair of members is compared in the methods that have both. The methods disagree on it if two put it in opposite orders, each by more than any stated margin, and it's otherwise too close to tell if one is within that margin. Signs are counted likewise. A percentage is null where the mean size is within the margin. Agreement between methods doesn't show that they're right.", "quantities": [{"quantity": "the width of the film's window of self-limited growth up to 400 °C, in K (25 for each temperature in it)", "methods_and_checks": ["Our own mean-field simulations of thermal ALD on one face of the film, every 25 °C from 50 to 650 °C, with rate constants from plane-wave DFT: rev-vdW-DF2's structures and vibrations, and each functional's single points. Doses are 10 Pa of the precursor for 2 s and 100 Pa of each co-reactant for 10 s. optB88-vdW is close kin to rev-vdW-DF2, and RPBE has no dispersion, which can give a molecule a false barrier to landing. The model has only the film's own surface and buries free carbon only where a quantity says so, so it can miss the decomposition that ends a real window. It assumes that by-products never return, so that an uphill cycle can run, that a dose of Si or B limits itself, and that just one layer of a compound film can react in a cycle, and mixes freely. It also assumes that H and a co-reactant's own species don't crowd the precursor's, though in DFT's layers they do. Many windows rest on that, so a note gives rev-vdW-DF2's value with shared crowding where it differs. Each cycle has its own list of steps, whose choice can change a carbon-bearing precursor's growth hundreds of times, and decide whether there is any. A full layer can jam, since a step's products need their whole size in it, which can give a false lack of growth. Growth can be very sensitive to those sizes: making one residue 7% smaller cut one cycle's a hundredfold, and giving fragments that differ only in H their own sizes, in place of one, moved some onsets by over 200 K, in several functionals alike. Growth counts as the film's where it's near its composition, the precursor doesn't go on depositing with its residues, and no one foreign solid stays favoured, with over one atom a nm² of its foreign elements on the face, through all the doses (in unlimited growth, the precursor's) of the last cycle, or of most of the last ones where they swing. One usually is after some dose, so a real film may be impure. Growth doesn't count as self-limited where a longer dose of the precursor, or of a co-reactant with Al or Zn, was found to raise the deposit steeply, to several layers. All four functionals put every checked deposition from a halide, a carbonyl or RuO4 too far uphill, by about half of its enthalpy's mean size, so a lack of growth, or etching, may be false even where they agree. This model missed our pass mark against published processes (70% of each outcome right, and temperatures within 50 K, better than guessing their median and 75% in order). So did an earlier version, whose cases guided its changes. It ran at its own doses, on flat faces, and is fitted to no case, but wasn't built blind to any. Growth counted, self-limited or not, at any temperature that the paper tried, unless one foreign solid stayed favoured. The figures are rev-vdW-DF2's. Its new cases are too few for a pass. Of 6 processes that grew the metal, it grew it in 3, but all of those are just old cases with one more dose. In 6 that grew an oxide or a nitride, it grew no metal, but nothing else either. For 7 precursors, its temperatures of decomposition were a mean 219 K from the published ones (42% of the absolute temperature; +162 K with its sign), or 120 K (23%; +40 K) if their carbon can become graphite, against 85 K for guessing their median. Many of the published ones are only upper bounds, and one is disputed. On the old cases, which are no test of the changes, it grew the metal in 19 of the 24 that did (RPBE in 4, and rev-vdW-DF2 in 2 if every adsorbate crowds every other), and wrongly in 3 of the 11 that didn't. It was off by 78 K (16%; +58 K) in 18 lowest reported temperatures of growth, against 47 K for guessing, and by 267 K (50%; +255 K) in 8 of decomposition, or 126 K (24%; +37 K) with graphite, against 86 K. Temperatures outside 50 to 650 °C count as those ends, and without graphite 9 of the 15 precursors didn't decompose below 650 °C. Most of the processes that grew the metal burn the ligands of Ru, Rh or Ir, and none confirms the model's growth from a chloride, or of a silicide or an aluminide. The model also missed our pass mark on published processes for Co, Cu, Ni, Pt, W and four nitrides, with no silicide or aluminide among them. They were listed beforehand, but the model was then changed after runs on closely related cycles, and a few weren't calculated. In rev-vdW-DF2 it grew the metal in 13 of 15 that did (7 if every adsorbate crowds every other, and 4 in RPBE), though two of those were only a Cu precursor's own decomposition. The count stayed at 13 until more of nitrogen's steps were added, which made it 14, but that came after these results had been seen, so the gain is no test. It grew the metal in just 2 of 12 more that had been set aside as poorer tests. It grew a conducting nitride in 2 of 10 that did, and only from 450 °C. Of 28 that gave an oxide, another nitride or nothing, it wrongly grew the conductor in 11 (4 with that crowding), and nothing in 14. With O₂ or O₃ as the only co-reactant, all 12 processes of Co, Cu, Ni and W really gave oxides, but it gave the metal in 7. It was off by a mean 122 K (23% of the absolute temperature; +89 K with its sign) in 11 lowest reported temperatures of growth, most of all on the nitrides, against 79 K for guessing their median. In 11 temperatures of decomposition, many only bounds and none on Cu or Ni, it was off by 264 K (51%; +264 K), or 135 K (26%; +84 K) with graphite, against 66 K. Those figures count as 650 °C the 2 that didn't grow below that, and the 7 that didn't decompose (1 with graphite)."], "members": [{"member": "Si2Cl6 and then H2", "note": "The precursor's carbon has no sink in the model's main runs, so any that stays shuts the face, and limits the growth by assumption. A lack of deposition by the precursor alone, or a window's upper end, is therefore no sign that it's stable. In the other limit, if its carbon can also become graphite with no barrier, which may be too easy, the precursor alone first goes on depositing at 575 °C in rev-vdW-DF2. Only bare C atoms and chains become graphite, so any other fragments can jam the face, and delay that by over 100 K. Near or below the simulated amounts of Si*, DFT's layers rebuild the face or react, so their saturation is unsure, and a real face may go on reacting.", "rev-vdW-DF2": 0.0, "r²SCAN+rVV10": 0.0, "optB88-vdW": 0.0, "RPBE": 0.0}, {"member": "Si2H6", "note": "The precursor's carbon has no sink in the model's main runs, so any that stays shuts the face, and limits the growth by assumption. A lack of deposition by the precursor alone, or a window's upper end, is therefore no sign that it's stable. In the other limit, if its carbon can also become graphite with no barrier, which may be too easy, the precursor alone first goes on depositing at 575 °C in rev-vdW-DF2. Only bare C atoms and chains become graphite, so any other fragments can jam the face, and delay that by over 100 K. Near or below the simulated amounts of Si*, DFT's layers rebuild the face or react, so their saturation is unsure, and a real face may go on reacting.", "rev-vdW-DF2": 0.0, "r²SCAN+rVV10": 0.0, "optB88-vdW": 0.0, "RPBE": 0.0}, {"member": "Si3H8", "note": "The precursor's carbon has no sink in the model's main runs, so any that stays shuts the face, and limits the growth by assumption. A lack of deposition by the precursor alone, or a window's upper end, is therefore no sign that it's stable. In the other limit, if its carbon can also become graphite with no barrier, which may be too easy, the precursor alone first goes on depositing at 575 °C in rev-vdW-DF2. Only bare C atoms and chains become graphite, so any other fragments can jam the face, and delay that by over 100 K. Near or below the simulated amounts of Si*, DFT's layers rebuild the face or react, so their saturation is unsure, and a real face may go on reacting.", "rev-vdW-DF2": 0.0, "r²SCAN+rVV10": 0.0, "optB88-vdW": 0.0, "RPBE": 0.0}, {"member": "SiCl4 and then H2", "note": "The precursor's carbon has no sink in the model's main runs, so any that stays shuts the face, and limits the growth by assumption. A lack of deposition by the precursor alone, or a window's upper end, is therefore no sign that it's stable. In the other limit, if its carbon can also become graphite with no barrier, which may be too easy, the precursor alone first goes on depositing at 575 °C in rev-vdW-DF2. Only bare C atoms and chains become graphite, so any other fragments can jam the face, and delay that by over 100 K. Near or below the simulated amounts of Si*, DFT's layers rebuild the face or react, so their saturation is unsure, and a real face may go on reacting.", "rev-vdW-DF2": 0.0, "r²SCAN+rVV10": 0.0, "optB88-vdW": 0.0, "RPBE": 0.0}, {"member": "SiH2Cl2", "note": "The precursor's carbon has no sink in the model's main runs, so any that stays shuts the face, and limits the growth by assumption. A lack of deposition by the precursor alone, or a window's upper end, is therefore no sign that it's stable. In the other limit, if its carbon can also become graphite with no barrier, which may be too easy, the precursor alone first goes on depositing at 575 °C in rev-vdW-DF2. Only bare C atoms and chains become graphite, so any other fragments can jam the face, and delay that by over 100 K. Near or below the simulated amounts of Si*, DFT's layers rebuild the face or react, so their saturation is unsure, and a real face may go on reacting.", "rev-vdW-DF2": 0.0, "r²SCAN+rVV10": 0.0, "optB88-vdW": 0.0, "RPBE": 0.0}, {"member": "SiH2I2", "note": "The precursor's carbon has no sink in the model's main runs, so any that stays shuts the face, and limits the growth by assumption. A lack of deposition by the precursor alone, or a window's upper end, is therefore no sign that it's stable. In the other limit, if its carbon can also become graphite with no barrier, which may be too easy, the precursor alone first goes on depositing at 575 °C in rev-vdW-DF2. Only bare C atoms and chains become graphite, so any other fragments can jam the face, and delay that by over 100 K. Near or below the simulated amounts of Si*, DFT's layers rebuild the face or react, so their saturation is unsure, and a real face may go on reacting.", "rev-vdW-DF2": 0.0, "r²SCAN+rVV10": 0.0, "optB88-vdW": 0.0, "RPBE": 0.0}, {"member": "SiH3CH3", "note": "The precursor's carbon has no sink in the model's main runs, so any that stays shuts the face, and limits the growth by assumption. A lack of deposition by the precursor alone, or a window's upper end, is therefore no sign that it's stable. In the other limit, if its carbon can also become graphite with no barrier, which may be too easy, the precursor alone first goes on depositing at 575 °C in rev-vdW-DF2. Only bare C atoms and chains become graphite, so any other fragments can jam the face, and delay that by over 100 K. Near or below the simulated amounts of Si*, DFT's layers rebuild the face or react, so their saturation is unsure, and a real face may go on reacting.", "rev-vdW-DF2": 0.0, "r²SCAN+rVV10": 0.0, "optB88-vdW": 0.0, "RPBE": 0.0}, {"member": "SiH3Cl", "note": "The precursor's carbon has no sink in the model's main runs, so any that stays shuts the face, and limits the growth by assumption. A lack of deposition by the precursor alone, or a window's upper end, is therefore no sign that it's stable. In the other limit, if its carbon can also become graphite with no barrier, which may be too easy, the precursor alone first goes on depositing at 575 °C in rev-vdW-DF2. Only bare C atoms and chains become graphite, so any other fragments can jam the face, and delay that by over 100 K. Near or below the simulated amounts of Si*, DFT's layers rebuild the face or react, so their saturation is unsure, and a real face may go on reacting.", "rev-vdW-DF2": 0.0, "r²SCAN+rVV10": 0.0, "optB88-vdW": 0.0, "RPBE": 0.0}, {"member": "SiH3N(CH3)2", "note": "The precursor's carbon has no sink in the model's main runs, so any that stays shuts the face, and limits the growth by assumption. A lack of deposition by the precursor alone, or a window's upper end, is therefore no sign that it's stable. In the other limit, if its carbon can also become graphite with no barrier, which may be too easy, the precursor alone first goes on depositing at 575 °C in rev-vdW-DF2. Only bare C atoms and chains become graphite, so any other fragments can jam the face, and delay that by over 100 K. Near or below the simulated amounts of C* and Si*, DFT's layers rebuild the face or react, so their saturation is unsure, and a real face may go on reacting.", "rev-vdW-DF2": 0.0, "r²SCAN+rVV10": 0.0, "optB88-vdW": 0.0, "RPBE": 0.0}, {"member": "SiH4", "note": "The precursor's carbon has no sink in the model's main runs, so any that stays shuts the face, and limits the growth by assumption. A lack of deposition by the precursor alone, or a window's upper end, is therefore no sign that it's stable. In the other limit, if its carbon can also become graphite with no barrier, which may be too easy, the precursor alone first goes on depositing at 575 °C in rev-vdW-DF2. Only bare C atoms and chains become graphite, so any other fragments can jam the face, and delay that by over 100 K. Near or below the simulated amounts of Si*, DFT's layers rebuild the face or react, so their saturation is unsure, and a real face may go on reacting.", "rev-vdW-DF2": 0.0, "r²SCAN+rVV10": 0.0, "optB88-vdW": 0.0, "RPBE": 0.0}, {"member": "SiH4 and then H2", "note": "The precursor's carbon has no sink in the model's main runs, so any that stays shuts the face, and limits the growth by assumption. A lack of deposition by the precursor alone, or a window's upper end, is therefore no sign that it's stable. In the other limit, if its carbon can also become graphite with no barrier, which may be too easy, the precursor alone first goes on depositing at 575 °C in rev-vdW-DF2. Only bare C atoms and chains become graphite, so any other fragments can jam the face, and delay that by over 100 K. Near or below the simulated amounts of Si*, DFT's layers rebuild the face or react, so their saturation is unsure, and a real face may go on reacting.", "rev-vdW-DF2": 0.0, "r²SCAN+rVV10": 0.0, "optB88-vdW": 0.0, "RPBE": 0.0}, {"member": "SiHCl3 and then H2", "note": "The precursor's carbon has no sink in the model's main runs, so any that stays shuts the face, and limits the growth by assumption. A lack of deposition by the precursor alone, or a window's upper end, is therefore no sign that it's stable. In the other limit, if its carbon can also become graphite with no barrier, which may be too easy, the precursor alone first goes on depositing at 575 °C in rev-vdW-DF2. Only bare C atoms and chains become graphite, so any other fragments can jam the face, and delay that by over 100 K. In rev-vdW-DF2 at 100 to 400 °C a dose converts or removes nearly all of the main solid in the one layer within reach, so with a deeper reach it might go on. Near or below the simulated amounts of Cl* and Si*, DFT's layers rebuild the face or react, so their saturation is unsure, and a real face may go on reacting.", "rev-vdW-DF2": 0.0, "r²SCAN+rVV10": 0.0, "optB88-vdW": 0.0, "RPBE": 0.0}], "agreement": {"margin": 25.0, "all methods but RPBE": {"on_each_member's_sign": {"agree": 0, "disagree": 0, "too_close_to_tell": 12}, "on_each_pair's_order": {"agree": 0, "disagree": 0, "too_close_to_tell": 66}}, "all methods": {"on_each_member's_sign": {"agree": 0, "disagree": 0, "too_close_to_tell": 12}, "on_each_pair's_order": {"agree": 0, "disagree": 0, "too_close_to_tell": 66}}, "r²SCAN+rVV10 against rev-vdW-DF2": {"on_each_member's_sign": {"agree": 0, "disagree": 0, "too_close_to_tell": 12}, "on_each_pair's_order": {"agree": 0, "disagree": 0, "too_close_to_tell": 66}, "mean_difference": 0.0, "mean_absolute_difference_as_percent_of_the_mean_size": null, "mean_absolute_difference_in_changes_between_members_as_percent_of_their_mean_size": null}, "optB88-vdW against rev-vdW-DF2": {"on_each_member's_sign": {"agree": 0, "disagree": 0, "too_close_to_tell": 12}, "on_each_pair's_order": {"agree": 0, "disagree": 0, "too_close_to_tell": 66}, "mean_difference": 0.0, "mean_absolute_difference_as_percent_of_the_mean_size": null, "mean_absolute_difference_in_changes_between_members_as_percent_of_their_mean_size": null}, "RPBE against rev-vdW-DF2": {"on_each_member's_sign": {"agree": 0, "disagree": 0, "too_close_to_tell": 12}, "on_each_pair's_order": {"agree": 0, "disagree": 0, "too_close_to_tell": 66}, "mean_difference": 0.0, "mean_absolute_difference_as_percent_of_the_mean_size": null, "mean_absolute_difference_in_changes_between_members_as_percent_of_their_mean_size": null}}}]}